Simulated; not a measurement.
{"reaction": "Hf(CH3)2Cp2 + cyclo[NHSiH2NHSiH2] → Hf(cyclo[NSiH2NHSiH2])(CH3)2Cp + CpH", "site": "cyclo[NHSiH2NHSiH2] stands for a silazane ring of two Si. The surface is silicon nitride.", "what": "Exchange. It breaks Hf–C and H–N, and makes Hf–N and H–C.", "abbreviations": {"CpH": "cyclopentadiene, C5H6", "Cp": "cyclopentadienyl, C5H5"}, "about": "In area-selective deposition, unwanted growth often starts at a few sites or flaws of the surface that should stay bare. This is one first reaction at such a site, of a precursor, a fragment of one, an inhibitor, a co-reactant or a by-product. The second reactant is a small molecule that stands for one site of a surface, and its other groups only cap the bonds that would go on into the solid. It's free in the gas, so it lacks the solid's stiffness, crowding and neighbouring sites, and a cap that bends round and binds can set a value or a trend. Each molecule is taken as a monomer, though some dimerise, as many of Al's do. The entropies and rates are those of two free molecules, so they don't give a chance of sticking to a surface. The reaction was listed by rule, so the same pair may react faster in another way, and its molecules may never have been made. A complex may be held by a cap, and needn't be the lowest. Formulas show which atoms were joined at the start, and no multiple bonds.", "method": {"program": "PySCF 2.15.1, in Gaussian basis sets with density fitting. Elements beyond Kr have scalar-relativistic core potentials, and lighter ones no relativity.", "search": "The learned potential OrbMol-v2 searched each molecule's shapes, conformers and spins. It sought the path from random guesses with the bonds half made, and by drawing the free molecules together, and followed each saddle down on both sides. Isomers of one complex are taken to interconvert freely.", "structures": "The lowest few forms of each molecule and the lowest path's saddles were relaxed in ωB97X-D3(BJ), in def2-TZVP with def2-SVP on C and H. So were that path's intermediates, and the reactants' complex and the deepest one where the potential binds them by over 34 kJ/mol, in one whole spin. That functional also gave the harmonic vibrations (by finite differences), the dipoles, the Mayer bond orders and the Hirshfeld charges, whose free atoms are spherical, spin-restricted Hartree–Fock ones.", "energies": "Single points on those structures in def2-TZVPD, with no counterpoise correction. ωB97M-V is the main method, and each molecule has the spin that is lowest in it. Open shells are unrestricted, and so is a singlet saddle, pair's complex or molecule with a partly filled d shell, where ωB97X-D3(BJ) finds that lower. Those states were tested for stability only in that functional, from which the others start. The d⁰ molecules of Cr, Ru and Os were tested too, unless a doubt says otherwise, but are taken as open shells only where all four functionals prefer that by 8 kJ/mol or more, since exact exchange favours it. Other singlet molecules are restricted and untested. r²SCAN has no exact exchange, and usually puts barriers too low. Spin–orbit coupling is left out, but for the levels of free O, OH and halogen atoms, which are from separate first-order PBE0 runs in our DFT code.", "thermal_terms": "Ideal gases at 1 bar, of rigid rotors with unscaled harmonic vibrations, each in one conformer. The entropy of modes under about 100 cm⁻¹ is damped by Grimme's formula. All the methods share these terms.", "rates": "Transition-state theory from the free reactants over each saddle, with Eckart's tunnelling. That is in series with their meeting, as hard spheres 5 Å across, and with the products' parting, by detailed balance with such a meeting (or for a single product, with its falling apart at kT/h). They're forward rates, in the limit of high pressure, with any complex in a steady state. An error of 10 kJ/mol changes one eightfold at 300 °C. The shared entropies' error can be tenfold too, and isn't in the spread."}, "known_errors": ["Against measurements on small molecules, ωB97M-V missed three of our five marks. Its reaction enthalpies are off by 7 kJ/mol on average (8%) in 27 cases with no transition metal, which passed, and by 20 (24%) in 14 with one, which missed. Its 16 rates of abstraction are off threefold on average, which passed. Its 12 other rates are off twentyfold, and their changes between like cases by 106%, which missed. The worst are its only two of transition metals: Ti(NMe2)4 with NH3 is ten million times too slow, for no known reason, and Fe(CO)4 with H2, which changes spin, 20,000 times too fast. Its 20 activation energies are off by 7 kJ/mol (42%), which missed. In that order CCSD(T), which lacks that Ti case, is off by 6%, 16%, elevenfold, eightfold and 21%. Four more cases have no calculated rate. Nearly all the rates are of silanes and germanes, and none is of Mo, W, Ru, Rh or Ir, nor of an exchange between centres, a silylation, an addition to an oxo or a transfer of O.", "In 47 random cases with a rate, most of them small, a separate search from other random starts gave one over ten times higher in 1 (2%), by 300,000 times, and over ten times lower in 2.", "DFT refines only the potential's lowest saddle for a stage, unless that fails. ", "No site's model was checked against a measurement on a surface. So a small difference between two sites may be chance."], "molecules": {"Hf(CH3)2Cp2": {"spin": "singlet", "reacting_bonds": ["Hf–C 2.50 Å, order 0.35; summed over that group's 5 donor atoms, 1.67"], "charges_e": ["Hf +0.53"], "dipole_D": 1.9, "symmetry_number": 2}, "cyclo[NHSiH2NHSiH2]": {"spin": "singlet", "reacting_bonds": ["H–N 1.00 Å, order 0.96"], "dipole_D": 0.0, "symmetry_number": 4}, "Hf(cyclo[NSiH2NHSiH2])(CH3)2Cp": {"spin": "singlet", "reacting_bonds": ["Hf–N 2.03 Å, order 0.99"], "charges_e": ["Hf +0.67"], "dipole_D": 1.33, "symmetry_number": 1}, "CpH": {"spin": "singlet", "reacting_bonds": ["H–C 1.11 Å, order 0.92"], "dipole_D": 0.49, "symmetry_number": 2}}, "reaction_enthalpy_at_298_K_kJ_mol": {"ωB97M-V": 59.9, "PW6B95-D3(BJ)": 67.0, "PBE0-D3(BJ)": 56.8, "r²SCAN-D4": 53.3, "range": "13.7 kJ/mol, 23% of their mean size", "signs": "agree"}, "of_which_zero_point_kJ_mol": -9.6, "reaction_entropy_at_298_K_J_mol_K": 43.2, "ωB97M-V_reaction_free_energy_at_1_bar_kJ_mol": {"100 °C": 44.7, "200 °C": 41.8, "300 °C": 39.2, "400 °C": 36.7}, "paths": [{"whole_spin": "singlet", "tries": 160, "path": "The lowest found. A lower one may exist.", "stages": [{"saddle_between": "the reactants' complex and the products' complex, by descents on the potential, whose saddle is like this one", "imaginary_mode_cm-1": "1258i", "enthalpy_over_the_free_reactants_at_298_K_kJ_mol": {"ωB97M-V": 123.2, "PW6B95-D3(BJ)": 123.0, "PBE0-D3(BJ)": 109.2, "r²SCAN-D4": 106.2, "range": "17.0 kJ/mol, 15% of their mean size", "signs": "agree"}, "of_which_zero_point_kJ_mol": -9.9, "entropy_at_298_K_J_mol_K": -180.9, "parting": ["Hf–C 2.74 Å, order 0.33; summed over that group's 5 donor atoms, 0.59", "H–N 1.42 Å, order 0.27"], "forming": ["Hf–N 2.17 Å, order 0.65", "H–C 1.34 Å, order 0.57"], "charge_on_the_first_reactants_atoms_e": 0.06, "structure_Å": "Hf 0.00 0.00 0.00; C -0.26 -2.21 0.34; H -0.77 -2.37 1.31; H 0.67 -2.80 0.37; H -0.91 -2.65 -0.43; C -2.21 0.23 0.33; H -2.67 1.21 0.14; H -2.74 -0.51 -0.30; H -2.43 -0.04 1.38; C 0.68 1.40 -1.99; H 0.86 2.46 -1.87; C -0.55 0.80 -2.34; H -1.49 1.31 -2.51; C -0.34 -0.60 -2.43; H -1.11 -1.35 -2.64; C 1.01 -0.87 -2.12; H 1.47 -1.85 -2.08; C 1.65 0.37 -1.85; H 2.70 0.51 -1.59; C 0.53 2.32 3.05; H 0.53 2.12 4.12; C 1.72 2.58 2.24; H 2.68 2.90 2.64; C 1.24 2.87 0.91; H 1.88 3.16 0.07; C -0.12 2.59 0.87; H -0.78 2.74 0.01; C -0.56 2.27 2.21; H -1.58 2.03 2.50; N 2.75 -1.90 2.59; H 3.28 -2.61 3.07; Si 3.00 -1.00 1.15; H 2.97 -1.79 -0.11; H 4.23 -0.16 1.09; N 1.57 -0.05 1.51; H 1.82 1.29 1.88; Si 1.40 -0.92 3.03; H 0.10 -1.59 3.25; H 1.66 -0.06 4.21"}]}], "rates": {"°C": [100, 200, 300, 400], "log10_rate_constant_cm3_per_molecule_and_s": {"ωB97M-V": [-32.7, -29.1, -26.7, -25.0], "PW6B95-D3(BJ)": [-32.6, -29.1, -26.7, -25.0], "PBE0-D3(BJ)": [-30.7, -27.6, -25.5, -23.9], "r²SCAN-D4": [-30.3, -27.2, -25.2, -23.7], "range": [2.4, 1.9, 1.5, 1.3]}, "ωB97M-V_log10_chance_per_collision": [-23.1, -19.6, -17.2, -15.6], "ωB97M-V_limited_at_300_°C_by": "a saddle", "ωB97M-V_tunnelling_factor_at_the_highest_saddle": [3.2, 2.0, 1.6, 1.4]}, "doubts": ["Some of these results are doubtful; see the notes after them."], "notes_on_the_results": {"doubts": ["cyclo[NHSiH2NHSiH2] has an imaginary mode, of 164i cm⁻¹, which is counted as real. A lower structure may lie near."]}, "run_times": ["search over shapes, conformers and spins, with the learned potential OrbMol-v2, 2 runs (28 to 29 atoms): 193 to 215 s each on 16 vCPUs (AMD EPYC).", "ωB97X-D3(BJ) relaxations and vibrations, and single points in four functionals, in PySCF, 2 runs (10 to 29 atoms): 187 to 4,411 s each on 8 vCPUs (AMD EPYC).", "search over shapes, conformers and spins, with the learned potential OrbMol-v2, 2 runs (10 to 11 atoms): 20 to 28 s each on 4 vCPUs (AMD EPYC).", "ωB97X-D3(BJ) relaxations and vibrations, and single points in four functionals, in PySCF (28 atoms): 3,945 s on 16 vCPUs (AMD EPYC).", "ωB97X-D3(BJ) relaxations and vibrations, and single points in four functionals, in PySCF (11 atoms): 154 s on 4 vCPUs (AMD EPYC).", "search for a reaction's path, with the learned potential OrbMol-v2, 2 runs (39 atoms): 1,599 to 3,515 s each on 16 vCPUs (AMD EPYC, Intel Xeon).", "ωB97X-D3(BJ) saddle search and vibrations, and single points in four functionals, in PySCF (39 atoms): 8,067 s on 32 vCPUs (Intel Xeon)."]}